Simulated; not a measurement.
{"formula": "RaZrN2", "space_group": "P4/nmm", "property": "Bader charges", "method": {"name": "r²SCAN, with Bader's analysis of the density", "program": "our DFT code", "known_error": "In our tests on over 100 crystals, our DFT code's and VASP's mean charges of an element differed by 0.01 e in the median, and by about 0.3 e at most, in perchlorates, where our DFT code's match a calculation with all the electrons."}, "notes": ["A Bader charge is not an oxidation state: in a salt it's usually smaller, and in an alloy it also counts how the atoms share the space.", "Our own script averages the atoms' charges, and gives any maximum of the density on a bond between two like atoms of a non-metal or metalloid to those atoms.", "The values leave out spin–orbit coupling.", "The remaining notes are on the crystal's structure and ground state.", "Nearly all the compounds of Ra from which the hull is built are copies of like elements' compounds, so a missing competing phase is likelier than usual.", "The gap in r²SCAN is typically 20 to 30% too narrow, by our tests."], "structure": {"origin_choice": 2, "cell": {"a": 4.212, "c": 8.61}, "sites": [["Ra", "2c", 0.25, 0.25, 0.3451], ["Zr", "2c", 0.25, 0.25, 0.9161], ["N", "2a", 0.75, 0.25, 0], ["N", "2c", 0.25, 0.25, 0.6855]], "relaxed_in": "r²SCAN", "starting_structure": "a guess, made by putting other elements into another crystal's structure, with its cell estimated from like compounds, by learned potentials and a fit to DFT's volumes"}, "values": {"mean_charges_e": {"Ra": 1.42, "Zr": 2.21, "N": -1.82}, "mean_basin_volumes_Å3": {"Ra": 29.1, "Zr": 11.9, "N": 17.7}}, "ground_state": {"method": "r²SCAN", "program": "our DFT code", "energy_above_hull_meV_per_atom": 0, "magnetic_order": "none"}, "run_times": {"this_property": ["Our DFT code, r²SCAN single point with Bader charges (8 atoms, 294 k-points): 15 s on 4 vCPUs (Intel Xeon)."]}}